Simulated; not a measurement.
{"formula": "BaBi2F12", "space_group": "P1", "property": "Bader charges", "method": {"name": "r²SCAN+rVV10, with Bader's analysis of the density", "program": "our DFT code", "known_error": "In our tests on over 100 crystals, our DFT code's and VASP's mean charges of an element differed by 0.01 e in the median, and by about 0.3 e at most, in perchlorates, where our DFT code's match a calculation with all the electrons."}, "notes": ["Sites are numbered by element in the order of the structure's list, and are given only where an element's atoms differ by 0.05 e or more.", "A Bader charge is not an oxidation state: in a salt it's usually smaller, and in an alloy it also counts how the atoms share the space.", "Our own script averages the atoms' charges, and gives any maximum of the density on a bond between two like atoms of a non-metal or metalloid to those atoms.", "The values leave out spin–orbit coupling.", "The remaining notes are on the crystal's structure and ground state.", "The gap of a halide in r²SCAN+rVV10 is typically 25 to 35% too narrow, by our tests."], "caution": "The crystal's structure or ground state is in some doubt; see the notes after the results.", "structure": {"cell": {"a": 5.146, "b": 5.701, "c": 9.095, "alpha": 96.28, "beta": 106.34, "gamma": 111.84}, "sites": [["Ba", "1a", 0, 0, 0], ["Bi", "1a", 0.1067, 0.4626, 0.6428], ["Bi", "1a", 0.4052, 0.6824, 0.2594], ["F", "1a", 0.0565, 0.5324, 0.0448], ["F", "1a", -0.0374, 0.7095, 0.7344], ["F", "1a", 0.1571, 0.3484, 0.299], ["F", "1a", 0.1838, 0.8957, 0.2893], ["F", "1a", 0.3108, 0.242, 0.6054], ["F", "1a", 0.3335, 0.7332, 0.5474], ["F", "1a", 0.4583, 0.6444, 0.8506], ["F", "1a", 0.5497, 0.4571, 0.1471], ["F", "1a", 0.5759, -0.0472, 0.1396], ["F", "1a", 0.7801, 0.8366, 0.4402], ["F", "1a", 0.7436, 0.3163, 0.4512], ["F", "1a", 0.9037, 0.206, 0.7565]], "relaxed_in": "r²SCAN+rVV10", "starting_structure": "a guess, made by putting other elements into another crystal's structure, and relaxing or resizing it with learned potentials"}, "values": {"mean_charges_e": {"Ba": 1.79, "Bi": 3.01, "F": -0.65}, "charges_of_unlike_sites_e": {"F1": -0.7, "F2": -0.67, "F3": -0.63, "F4": -0.63, "F5": -0.6, "F6": -0.64, "F7": -0.7, "F8": -0.67, "F9": -0.7, "F10": -0.57, "F11": -0.61, "F12": -0.68}, "mean_basin_volumes_Å3": {"Ba": 24.4, "Bi": 11.6, "F": 14.8}}, "ground_state": {"method": "r²SCAN+rVV10", "program": "our DFT code", "energy_above_hull_meV_per_atom": 38, "magnetic_order": "none"}, "notes_on_the_results": {"notes": ["The basins leave out 2% of the cell, where the density is under 0.001 electrons per bohr³.", "The remaining notes are on the crystal's structure and ground state.", "The crystal's relaxation moved far from the starting structure.", "The crystal lies 38 meV per atom above another structure of this formula, one built by analogy with a form of AgBi₂F₁₂, in space group P-1."]}, "run_times": {"this_property": ["Our DFT code, r²SCAN+rVV10 single point with Bader charges (15 atoms, 168 k-points): 21 s on 16 vCPUs (AMD EPYC)."]}}